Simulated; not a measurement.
{"series": "Diffusion of the host's own atoms along grain boundaries of Si (diamond)", "what_changes": "the boundary", "about": "These values are gathered from the members' own records, and the series may have further members that aren't given here. A pair of members is compared in the methods that have both. The methods disagree on it if two put it in opposite orders, each by more than any stated margin, and it's otherwise too close to tell if one is within that margin. Signs are counted likewise. A percentage is null where the mean size is within the margin. Agreement between methods doesn't show that they're right.", "quantities": [{"quantity": "activation energy in the easiest direction, in eV", "methods_and_checks": ["r²SCAN forms and saddles in the DFT code, from a learned potential's search, with the other methods as single points on those structures, scaled to their own lattices. They're at 0 K, with one defect in a small periodic cell. Each activation energy counts from the lowest state in its own cell, so a boundary that binds the mover can have a higher one than the crystal and still carry more. A charged cell has no correction for its images. DD-PBE0 is a dielectric-dependent hybrid, whose share of exact exchange, 0.085, is one over r²SCAN's electronic permittivity of the host. Too few measurements could be compared to pass or fail our migration barriers in semiconductors. The mean error of r²SCAN was 1.39 eV for 5 activation energies of guests in polycrystalline Si, two of them of one guest (51% of their size, with 4 of ours too low). A dopant's measured one includes the cost of forming the defect that carries it, which a migration barrier doesn't. Counted instead from the dopant on its site, as we did only afterwards, As's two values are 30 and 33% too low."], "members": [{"member": "Σ3 (111)[1-10] symmetric tilt boundary", "note": "For the Si interstitial, at the boundary: in r²SCAN, HSE06, DD-PBE0 and PBEsol, its highest point along [1-10] has a filled level above the crystal's conduction edge, so the defect's own charge there may not be the cell's. For the Si interstitial, at the boundary: in DD-PBE0, the program doubts its electronic state at its highest point along [1-10].", "r²SCAN": 4.08, "HSE06": 4.26, "DD-PBE0": 3.81, "PBEsol": 3.03}, {"member": "Σ9 (221)[1-10] symmetric tilt boundary", "note": "For the Si vacancy, at the boundary: the final single point at its lowest form is magnetic, which lowers it by 0.11 eV in r²SCAN, and it wasn't relaxed in that state.", "r²SCAN": 3.45, "HSE06": 3.5, "DD-PBE0": 3.19, "PBEsol": 2.62}, {"member": "Σ19 (331)[1-10] symmetric tilt boundary", "note": "For the Si vacancy, at the boundary: the final single point at its lowest form is magnetic, which lowers it by 0.08 eV in r²SCAN, and it wasn't relaxed in that state. For the Si interstitial, at the boundary: in PBEsol, its highest point along [1-10] has a filled level above the crystal's conduction edge, so the defect's own charge there may not be the cell's.", "r²SCAN": 3.14, "HSE06": 3.19, "DD-PBE0": 2.89, "PBEsol": 2.34}, {"member": "Σ5 (310)[001] symmetric tilt boundary", "r²SCAN": 3.3, "HSE06": 3.36, "DD-PBE0": 3.04, "PBEsol": 2.56}, {"member": "Σ5 (210)[001] symmetric tilt boundary", "r²SCAN": 3.52, "HSE06": 3.62, "DD-PBE0": 3.29, "PBEsol": 2.76}, {"member": "Σ3 (112)[1-10] symmetric tilt boundary", "r²SCAN": 2.85, "HSE06": 2.95, "DD-PBE0": 2.71, "PBEsol": 2.37}, {"member": "Σ11 (332)[1-10] symmetric tilt boundary", "r²SCAN": 3.25, "HSE06": 3.33, "DD-PBE0": 3.02, "PBEsol": 2.56}, {"member": "Σ9 (114)[1-10] symmetric tilt boundary", "r²SCAN": 2.77, "HSE06": 2.83, "DD-PBE0": 2.57, "PBEsol": 2.12}, {"member": "Σ11 (113)[1-10] symmetric tilt boundary", "r²SCAN": 2.9, "HSE06": 2.97, "DD-PBE0": 2.71, "PBEsol": 2.28}, {"member": "Σ13 (510)[001] symmetric tilt boundary", "r²SCAN": 3.08, "HSE06": 3.06, "DD-PBE0": 2.82, "PBEsol": 2.45}, {"member": "Σ7 (321)[-111] symmetric tilt boundary", "r²SCAN": 3.2, "HSE06": 3.15, "DD-PBE0": 2.86, "PBEsol": 2.33}, {"member": "Σ5 (001) twist boundary", "r²SCAN": 3.49, "HSE06": 3.55, "DD-PBE0": 3.24, "PBEsol": 2.81}], "agreement": {"margin": 0.05, "all methods": {"on_each_member's_sign": {"agree": 12, "disagree": 0}, "on_each_pair's_order": {"agree": 55, "disagree": 2, "too_close_to_tell": 9}}, "HSE06 against r²SCAN": {"on_each_member's_sign": {"agree": 12, "disagree": 0}, "on_each_pair's_order": {"agree": 60, "disagree": 0, "too_close_to_tell": 6}, "mean_difference": 0.0617, "mean_absolute_difference_as_percent_of_the_mean_size": 2.3, "mean_absolute_difference_in_changes_between_members_as_percent_of_their_mean_size": 15.4}, "DD-PBE0 against r²SCAN": {"on_each_member's_sign": {"agree": 12, "disagree": 0}, "on_each_pair's_order": {"agree": 59, "disagree": 0, "too_close_to_tell": 7}, "mean_difference": -0.24, "mean_absolute_difference_as_percent_of_the_mean_size": 7.4, "mean_absolute_difference_in_changes_between_members_as_percent_of_their_mean_size": 13.3}, "PBEsol against r²SCAN": {"on_each_member's_sign": {"agree": 12, "disagree": 0}, "on_each_pair's_order": {"agree": 55, "disagree": 2, "too_close_to_tell": 9}, "mean_difference": -0.733, "mean_absolute_difference_as_percent_of_the_mean_size": 22.5, "mean_absolute_difference_in_changes_between_members_as_percent_of_their_mean_size": 40.7}}}, {"quantity": "activation energy in the easiest direction less the perfect crystal's, in eV", "methods_and_checks": ["r²SCAN forms and saddles in the DFT code, from a learned potential's search, with the other methods as single points on those structures, scaled to their own lattices. They're at 0 K, with one defect in a small periodic cell. Each activation energy counts from the lowest state in its own cell, so a boundary that binds the mover can have a higher one than the crystal and still carry more. A charged cell has no correction for its images. DD-PBE0 is a dielectric-dependent hybrid, whose share of exact exchange, 0.085, is one over r²SCAN's electronic permittivity of the host. Too few measurements could be compared to pass or fail our migration barriers in semiconductors. The mean error of r²SCAN was 1.39 eV for 5 activation energies of guests in polycrystalline Si, two of them of one guest (51% of their size, with 4 of ours too low). A dopant's measured one includes the cost of forming the defect that carries it, which a migration barrier doesn't. Counted instead from the dopant on its site, as we did only afterwards, As's two values are 30 and 33% too low."], "members": [{"member": "Σ3 (111)[1-10] symmetric tilt boundary", "note": "For the Si interstitial, at the boundary: in r²SCAN, HSE06, DD-PBE0 and PBEsol, its highest point along [1-10] has a filled level above the crystal's conduction edge, so the defect's own charge there may not be the cell's. For the Si interstitial, at the boundary: in DD-PBE0, the program doubts its electronic state at its highest point along [1-10]. For the Si vacancy, in the perfect crystal: the final single point at its highest point in any direction is magnetic, which lowers it by 0.08 eV in r²SCAN, and it wasn't relaxed in that state.", "r²SCAN": -0.27, "HSE06": -0.24, "DD-PBE0": -0.31}, {"member": "Σ9 (221)[1-10] symmetric tilt boundary", "note": "For the Si vacancy, at the boundary: the final single point at its lowest form is magnetic, which lowers it by 0.11 eV in r²SCAN, and it wasn't relaxed in that state. For the Si vacancy, in the perfect crystal: the final single point at its highest point in any direction is magnetic, which lowers it by 0.08 eV in r²SCAN, and it wasn't relaxed in that state.", "r²SCAN": -0.91, "HSE06": -1.0, "DD-PBE0": -0.93}, {"member": "Σ19 (331)[1-10] symmetric tilt boundary", "note": "For the Si vacancy, at the boundary: the final single point at its lowest form is magnetic, which lowers it by 0.08 eV in r²SCAN, and it wasn't relaxed in that state. For the Si interstitial, at the boundary: in PBEsol, its highest point along [1-10] has a filled level above the crystal's conduction edge, so the defect's own charge there may not be the cell's. For the Si vacancy, in the perfect crystal: the final single point at its highest point in any direction is magnetic, which lowers it by 0.08 eV in r²SCAN, and it wasn't relaxed in that state.", "r²SCAN": -1.21, "HSE06": -1.31}, {"member": "Σ5 (310)[001] symmetric tilt boundary", "note": "For the Si vacancy, in the perfect crystal: the final single point at its highest point in any direction is magnetic, which lowers it by 0.08 eV in r²SCAN, and it wasn't relaxed in that state.", "r²SCAN": -1.05, "HSE06": -1.14, "DD-PBE0": -1.08}, {"member": "Σ5 (210)[001] symmetric tilt boundary", "note": "For the Si vacancy, in the perfect crystal: the final single point at its highest point in any direction is magnetic, which lowers it by 0.08 eV in r²SCAN, and it wasn't relaxed in that state.", "r²SCAN": -0.84, "HSE06": -0.88, "DD-PBE0": -0.83}, {"member": "Σ3 (112)[1-10] symmetric tilt boundary", "note": "For the Si vacancy, in the perfect crystal: the final single point at its highest point in any direction is magnetic, which lowers it by 0.08 eV in r²SCAN, and it wasn't relaxed in that state.", "r²SCAN": -1.5, "HSE06": -1.55, "DD-PBE0": -1.41}, {"member": "Σ11 (332)[1-10] symmetric tilt boundary", "note": "For the Si vacancy, in the perfect crystal: the final single point at its highest point in any direction is magnetic, which lowers it by 0.08 eV in r²SCAN, and it wasn't relaxed in that state.", "r²SCAN": -1.1, "HSE06": -1.17, "DD-PBE0": -1.1}, {"member": "Σ9 (114)[1-10] symmetric tilt boundary", "note": "For the Si vacancy, in the perfect crystal: the final single point at its highest point in any direction is magnetic, which lowers it by 0.08 eV in r²SCAN, and it wasn't relaxed in that state.", "r²SCAN": -1.58, "HSE06": -1.67, "DD-PBE0": -1.54}, {"member": "Σ11 (113)[1-10] symmetric tilt boundary", "note": "For the Si vacancy, in the perfect crystal: the final single point at its highest point in any direction is magnetic, which lowers it by 0.08 eV in r²SCAN, and it wasn't relaxed in that state.", "r²SCAN": -1.45, "HSE06": -1.53, "DD-PBE0": -1.4}, {"member": "Σ13 (510)[001] symmetric tilt boundary", "note": "For the Si vacancy, in the perfect crystal: the final single point at its highest point in any direction is magnetic, which lowers it by 0.08 eV in r²SCAN, and it wasn't relaxed in that state.", "r²SCAN": -1.27, "HSE06": -1.44}, {"member": "Σ7 (321)[-111] symmetric tilt boundary", "note": "For the Si vacancy, in the perfect crystal: the final single point at its highest point in any direction is magnetic, which lowers it by 0.08 eV in r²SCAN, and it wasn't relaxed in that state.", "r²SCAN": -1.15, "HSE06": -1.35, "DD-PBE0": -1.26}, {"member": "Σ5 (001) twist boundary", "note": "For the Si vacancy, in the perfect crystal: the final single point at its highest point in any direction is magnetic, which lowers it by 0.08 eV in r²SCAN, and it wasn't relaxed in that state.", "r²SCAN": -0.86, "DD-PBE0": -0.88}]}]}